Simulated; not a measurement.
{"formula": "Na3TcO4", "space_group": "P2/c", "property": "a calculation that gave no result", "of": {"calculation": "magnetocrystalline anisotropy", "settings": {"functional": "r2SCAN", "self-consistent": false}}, "method": {"name": "magnetocrystalline anisotropy, for the crystal as relaxed in r²SCAN", "program": "dft"}, "notes": ["The remaining notes are on the crystal's structure and ground state.", "r²SCAN can choose the wrong magnetic order, or give one to a crystal that really has none."], "caution": "The crystal's structure or ground state is in some doubt; see the notes after the results.", "structure": {"cell": {"a": 5.689, "b": 6.402, "c": 5.425, "beta": 110.07}, "sites": [["Na", "2e", 0, 0.1167, 0.25], ["Na", "2e", 0, 0.6222, 0.25], ["Na", "2f", 0.5, 0.3813, 0.25], ["Tc", "2f", 0.5, 0.8709, 0.25], ["O", "4g", 0.278, 0.3281, 0.5412], ["O", "4g", 0.3039, 0.1038, 1.0037]], "relaxed_in": "r²SCAN", "starting_structure": "a guess, made by putting other elements into another crystal's structure, and relaxing or resizing it with learned potentials"}, "ground_state": {"method": "r²SCAN", "program": "dft", "energy_above_hull_meV_per_atom": 0, "magnetic_order": "ferromagnetic", "kind_of_order_is_decided_in_this_method": false}, "notes_on_the_results": {"notes": ["The anisotropy is not settled, since second variation couldn't be solved, and self-consistent runs alone aren't made for an order of so low a symmetry. The finest k-mesh has 220 points, with a smearing of 0.1 eV.", "The remaining notes are on the crystal's structure and ground state.", "Learned potentials relaxed some other structures of this formula and put them higher, and DFT didn't calculate them, so one may still be lower.", "The magnetic order is undecided, since the lowest states are too close to rank with confidence.", "The gap depends on the order: in r²SCAN and on the same k-points, another state, with opposed spins and no net moment, has a gap of 0.43 eV.", "Without a U, the gap in r²SCAN of a compound with moments on an open d shell can be several times too narrow."]}, "run_times": {"this_calculation": ["r²SCAN single point with force-theorem magnetic anisotropy, stopped by an error (16 atoms, 220 k-points, spin-polarised): 42 s on 16 vCPUs (Intel Xeon).", "r²SCAN single point (16 atoms, 220 k-points, spin-polarised): 11 s on 16 vCPUs (AMD EPYC).", "pymatgen, Ewald sums of magnetic dipoles: 1 s on 4 vCPUs (AMD EPYC).", "Together these used 14 vCPU-minutes."]}}